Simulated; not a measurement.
{"formula": "FrAg2Br3", "space_group": "Cmcm", "property": "orbital make-up of the electronic states", "method": {"name": "r²SCAN+rVV10, with Löwdin's projections of the states", "program": "our DFT code", "known_error": "In our tests on 61 crystals, our DFT code and VASP agreed within 0.05 eV on a centre and 1 point on a share nine times in ten, but another choice of orbitals often changes a share by 10 to 60% of itself, and typically moves a centre by 0.1 eV, or by 0.3 for an early metal's d and 0.7 for a metal's p."}, "notes": ["Our DFT code projects the states on free atoms' orbitals, made orthogonal by Löwdin's method, and our own script averages over energy, so counts and shares are approximate.", "A shell's centre is the mean energy of the middle 80% of its filled states, over all its element's atoms, and its marks are the means around their 10% and 90% points. Its count includes its share of the bonds, so a formally empty shell has one too.", "Energies are from the valence-band top, and states are counted down to −12 eV, or −17 for Br 4p. A shell may have gaps between its marks, so its centre is a mean and needn't be a level. Weight in a distant band can pull a mark far out, and the centre too.", "The shares of the highest filled and the lowest empty state are means over any states that are degenerate with them. Those within 0.3 eV can differ, since a flatter band nearby can outweigh that state.", "These states are calculated without spin–orbit coupling, which would split Br 4p.", "The remaining notes are on the crystal's structure and ground state.", "Nearly all the compounds of Fr from which the hull is built are copies of like elements' compounds, so a missing competing phase is likelier than usual.", "r²SCAN+rVV10 puts Cu's and Ag's filled d levels too high, so such a compound's gap is typically 1 to 2 eV too narrow, and can close."], "caution": "Some of these results are doubtful; see the notes after them.", "values": {"filled_shells": {"Ag 4d": {"electrons_per_atom": 9.9, "centre_eV": -2.39, "lower_mark_eV": -3.7, "upper_mark_eV": -0.6}, "Br 4p": {"electrons_per_atom": 5.6, "centre_eV": -2.02, "lower_mark_eV": -3.8, "upper_mark_eV": -0.4}}, "shares_within_0.3_eV_of_the_valence_band_top_percent": {"Br 4p": 64, "Ag 4d": 35, "the rest": 2}, "shares_within_0.3_eV_of_the_conduction_band_bottom_percent": {"Br 4p": 17, "Ag 4d": 1, "the rest": 82}, "shares_of_the_highest_filled_state_percent": {"Br 4p": 69, "Ag 4d": 29, "the rest": 2}, "shares_of_the_lowest_empty_state_percent": {"Br 4p": 13, "Ag 4d": 1, "the rest": 86}}, "structure": {"cell": {"a": 10.528, "b": 12.757, "c": 5.921}, "sites": [["Fr", "4c", 0, 0.1866, 0.25], ["Ag", "8e", 0.3305, 0, 0], ["Br", "4c", 0, 0.6223, 0.25], ["Br", "8g", 0.2046, 0.8626, 0.25]], "relaxed_in": "r²SCAN+rVV10", "starting_structure": "a guess, made by putting other elements into another crystal's structure, with its cell estimated from like compounds, by learned potentials and a fit to DFT's volumes"}, "ground_state": {"method": "r²SCAN+rVV10", "program": "our DFT code", "energy_above_hull_meV_per_atom": 19, "magnetic_order": "none"}, "notes_on_the_results": {"notes": ["The rest of the states lies in shells that aren't named, such as most elements' outer s, or in no orbital, as between the atoms. At the conduction-band bottom it is so large that the named shells are a poor description. Most metals' empty p shells aren't projected on, so their neighbours' counts and shares take in part of that weight."]}, "run_times": {"this_property": ["Our DFT code, r²SCAN+rVV10 single point with density of states (12 atoms, 45 k-points, 490-point k-mesh for the density of states): 43 s on 16 vCPUs (Intel Xeon)."]}}